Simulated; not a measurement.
{"series": "Guests on sites of Rh at the antiphase boundary on (1 1 0), with a shift of 1/2[1 -1 1] in B2 RhAl", "what_changes": "the guest", "about": "These values are gathered from the members' own records, and the series may have further members that aren't given here. A pair of members is compared in the methods that have both. The methods disagree on it if two put it in opposite orders, each by more than any stated margin, and it's otherwise too close to tell if one is within that margin. Signs are counted likewise. A percentage is null where the mean size is within the margin. Agreement between methods doesn't show that they're right.", "quantities": [{"quantity": "the segregation energy on the site nearest the fault's middle, in eV", "methods_and_checks": ["Each energy is against a site far from the fault, and is negative where the fault binds the guest. r²SCAN relaxed a member in the DFT code, with plane waves and PAW, and any other functional is a single point on that structure, scaled to its own volume but for HSE06 and TASK. These segregation energies haven't been checked against measurements."], "members": [{"member": "a vacancy of Rh", "note": "The two farthest sites differ by 0.048 eV, or 11% of the largest energy near the fault, so the reference is that uncertain.", "r2SCAN": 0.081, "PBEsol": 0.104, "RPBE": 0.106}, {"member": "Mg on a site of Rh", "r2SCAN": -1.201, "PBEsol": -1.163, "RPBE": -1.105}, {"member": "Al on a site of Rh", "r2SCAN": -1.397, "PBEsol": -1.35, "RPBE": -1.263}, {"member": "Si on a site of Rh", "r2SCAN": -1.5, "PBEsol": -1.396, "RPBE": -1.272}, {"member": "Sc on a site of Rh", "r2SCAN": -1.142, "PBEsol": -1.069, "RPBE": -0.982}, {"member": "Ti on a site of Rh", "note": "The guest's moment differs by over 1 μB between sites, so their energies are of unlike magnetic states.", "r2SCAN": -0.784, "PBEsol": -0.861, "RPBE": -0.736}, {"member": "V on a site of Rh", "r2SCAN": 0.026, "PBEsol": -0.048, "RPBE": 0.001}, {"member": "Cr on a site of Rh", "r2SCAN": -0.332, "PBEsol": -0.154, "RPBE": -0.196}, {"member": "Mn on a site of Rh", "note": "In PBEsol the largest moments at the main sites are 0.5, 3.09 and 2.72 μB, unlike r²SCAN's, so its energies are of another magnetic state. In RPBE the largest moments at the main sites are 1.36, 3.31 and 3.04 μB, unlike r²SCAN's, so its energies are of another magnetic state.", "r2SCAN": -0.754, "PBEsol": -0.079, "RPBE": -0.342}, {"member": "Fe on a site of Rh", "note": "The guest's moment differs by over 1 μB between sites, so their energies are of unlike magnetic states. In PBEsol the largest moments at the main sites are 0, 1.97 and 0 μB, unlike r²SCAN's, so its energies are of another magnetic state. In RPBE the largest moments at the main sites are 0, 2.21 and 0 μB, unlike r²SCAN's, so its energies are of another magnetic state.", "r2SCAN": 0.059, "PBEsol": 0.564, "RPBE": 0.383}, {"member": "Co on a site of Rh", "note": "In PBEsol the largest moments at the main sites are 0, 0, 0 and 0 μB, unlike r²SCAN's, so its energies are of another magnetic state. In RPBE the largest moments at the main sites are 0, 0, 0 and 0 μB, unlike r²SCAN's, so its energies are of another magnetic state.", "r2SCAN": 0.11, "PBEsol": 0.088, "RPBE": 0.087}, {"member": "Ni on a site of Rh", "r2SCAN": -0.454, "PBEsol": -0.429, "RPBE": -0.399}, {"member": "Cu on a site of Rh", "r2SCAN": -0.813, "PBEsol": -0.771, "RPBE": -0.729}, {"member": "Ga on a site of Rh", "r2SCAN": -1.469, "PBEsol": -1.368, "RPBE": -1.286}, {"member": "Ge on a site of Rh", "r2SCAN": -1.481, "PBEsol": -1.363, "RPBE": -1.256}, {"member": "Zr on a site of Rh", "r2SCAN": -1.453, "PBEsol": -1.345, "RPBE": -1.205}, {"member": "Nb on a site of Rh", "note": "The guest's moment differs by over 1 μB between sites, so their energies are of unlike magnetic states. In PBEsol the largest moments at the main sites are 0, 0 and 0.19 μB, unlike r²SCAN's, so its energies are of another magnetic state.", "r2SCAN": -0.635, "PBEsol": -0.709, "RPBE": -0.579}, {"member": "Mo on a site of Rh", "note": "The two farthest sites differ by 0.035 eV, or 5% of the largest energy near the fault, so the reference is that uncertain. The guest's moment differs by over 1 μB between sites, so their energies are of unlike magnetic states. In PBEsol the largest moments at the main sites are 0, 0, 0 and 0 μB, unlike r²SCAN's, so its energies are of another magnetic state.", "r2SCAN": 0.395, "PBEsol": 0.362, "RPBE": 0.42}, {"member": "Ru on a site of Rh", "r2SCAN": 0.674, "PBEsol": 0.62, "RPBE": 0.594}, {"member": "Pd on a site of Rh", "r2SCAN": -0.713, "PBEsol": -0.668, "RPBE": -0.623}, {"member": "Ta on a site of Rh", "note": "The guest's moment differs by over 1 μB between sites, so their energies are of unlike magnetic states. In PBEsol the largest moments at the main sites are 0, 0 and 0 μB, unlike r²SCAN's, so its energies are of another magnetic state.", "r2SCAN": -0.991, "PBEsol": -1.04, "RPBE": -0.925}, {"member": "W on a site of Rh", "note": "The two farthest sites differ by 0.033 eV, or 5% of the largest energy near the fault, so the reference is that uncertain. The guest's moment differs by over 1 μB between sites, so their energies are of unlike magnetic states. In PBEsol the largest moments at the main sites are 0, 0 and 0 μB, unlike r²SCAN's, so its energies are of another magnetic state.", "r2SCAN": 0.005, "PBEsol": -0.015, "RPBE": 0.055}, {"member": "Pt on a site of Rh", "r2SCAN": -0.758, "PBEsol": -0.709, "RPBE": -0.667}], "agreement": {"margin": 0.01, "all methods": {"on_each_member's_sign": {"agree": 21, "disagree": 2}, "on_each_pair's_order": {"agree": 235, "disagree": 14, "too_close_to_tell": 4}}, "PBEsol against r2SCAN": {"on_each_member's_sign": {"agree": 21, "disagree": 1, "too_close_to_tell": 1}, "on_each_pair's_order": {"agree": 238, "disagree": 11, "too_close_to_tell": 4}, "mean_difference": 0.0751, "mean_absolute_difference_as_percent_of_the_mean_size": 14.7, "mean_absolute_difference_in_changes_between_members_as_percent_of_their_mean_size": 21.5}, "RPBE against r2SCAN": {"on_each_member's_sign": {"agree": 21, "disagree": 0, "too_close_to_tell": 2}, "on_each_pair's_order": {"agree": 239, "disagree": 10, "too_close_to_tell": 4}, "mean_difference": 0.113, "mean_absolute_difference_as_percent_of_the_mean_size": 16.6, "mean_absolute_difference_in_changes_between_members_as_percent_of_their_mean_size": 16.9}}}, {"quantity": "the segregation energy on the next site, 3.3 Å from the fault's middle, in eV", "methods_and_checks": ["Each energy is against a site far from the fault, and is negative where the fault binds the guest. r²SCAN relaxed a member in the DFT code, with plane waves and PAW, and any other functional is a single point on that structure, scaled to its own volume but for HSE06 and TASK. These segregation energies haven't been checked against measurements."], "members": [{"member": "a vacancy of Rh", "note": "The two farthest sites differ by 0.048 eV, or 11% of the largest energy near the fault, so the reference is that uncertain.", "r2SCAN": 0.419, "PBEsol": 0.399, "RPBE": 0.369}, {"member": "Mg on a site of Rh", "r2SCAN": -0.222, "PBEsol": -0.211, "RPBE": -0.233}, {"member": "Al on a site of Rh", "r2SCAN": -0.404, "PBEsol": -0.383, "RPBE": -0.378}, {"member": "Si on a site of Rh", "r2SCAN": -0.456, "PBEsol": -0.396, "RPBE": -0.356}, {"member": "Sc on a site of Rh", "r2SCAN": -0.267, "PBEsol": -0.235, "RPBE": -0.223}, {"member": "Ti on a site of Rh", "note": "The guest's moment differs by over 1 μB between sites, so their energies are of unlike magnetic states.", "r2SCAN": -0.029, "PBEsol": -0.114, "RPBE": -0.094}, {"member": "V on a site of Rh", "r2SCAN": 0.296, "PBEsol": 0.269, "RPBE": 0.258}, {"member": "Cr on a site of Rh", "r2SCAN": -0.031, "PBEsol": 0.021, "RPBE": -0.004}, {"member": "Mn on a site of Rh", "note": "In PBEsol the largest moments at the main sites are 0.5, 3.09 and 2.72 μB, unlike r²SCAN's, so its energies are of another magnetic state. In RPBE the largest moments at the main sites are 1.36, 3.31 and 3.04 μB, unlike r²SCAN's, so its energies are of another magnetic state.", "r2SCAN": -0.296, "PBEsol": 0.29, "RPBE": 0.013}, {"member": "Fe on a site of Rh", "note": "The guest's moment differs by over 1 μB between sites, so their energies are of unlike magnetic states. In PBEsol the largest moments at the main sites are 0, 1.97 and 0 μB, unlike r²SCAN's, so its energies are of another magnetic state. In RPBE the largest moments at the main sites are 0, 2.21 and 0 μB, unlike r²SCAN's, so its energies are of another magnetic state.", "r2SCAN": 0.38, "PBEsol": 0.35, "RPBE": 0.333}, {"member": "Co on a site of Rh", "note": "In PBEsol the largest moments at the main sites are 0, 0, 0 and 0 μB, unlike r²SCAN's, so its energies are of another magnetic state. In RPBE the largest moments at the main sites are 0, 0, 0 and 0 μB, unlike r²SCAN's, so its energies are of another magnetic state.", "r2SCAN": 0.134, "PBEsol": 0.042, "RPBE": 0.036}, {"member": "Ni on a site of Rh", "r2SCAN": -0.177, "PBEsol": -0.159, "RPBE": -0.155}, {"member": "Cu on a site of Rh", "r2SCAN": -0.2, "PBEsol": -0.188, "RPBE": -0.193}, {"member": "Ga on a site of Rh", "r2SCAN": -0.43, "PBEsol": -0.385, "RPBE": -0.369}, {"member": "Ge on a site of Rh", "r2SCAN": -0.381, "PBEsol": -0.327, "RPBE": -0.298}, {"member": "Zr on a site of Rh", "r2SCAN": -0.517, "PBEsol": -0.418, "RPBE": -0.399}, {"member": "Nb on a site of Rh", "note": "The guest's moment differs by over 1 μB between sites, so their energies are of unlike magnetic states. In PBEsol the largest moments at the main sites are 0, 0 and 0.19 μB, unlike r²SCAN's, so its energies are of another magnetic state.", "r2SCAN": 0.209, "PBEsol": 0.227, "RPBE": 0.205}, {"member": "Mo on a site of Rh", "note": "The two farthest sites differ by 0.035 eV, or 5% of the largest energy near the fault, so the reference is that uncertain. The guest's moment differs by over 1 μB between sites, so their energies are of unlike magnetic states. In PBEsol the largest moments at the main sites are 0, 0, 0 and 0 μB, unlike r²SCAN's, so its energies are of another magnetic state.", "r2SCAN": 0.756, "PBEsol": 0.783, "RPBE": 0.748}, {"member": "Ru on a site of Rh", "r2SCAN": 0.363, "PBEsol": 0.342, "RPBE": 0.327}, {"member": "Pd on a site of Rh", "r2SCAN": -0.312, "PBEsol": -0.293, "RPBE": -0.276}, {"member": "Ta on a site of Rh", "note": "The guest's moment differs by over 1 μB between sites, so their energies are of unlike magnetic states. In PBEsol the largest moments at the main sites are 0, 0 and 0 μB, unlike r²SCAN's, so its energies are of another magnetic state.", "r2SCAN": -0.001, "PBEsol": -0.075, "RPBE": -0.076}, {"member": "W on a site of Rh", "note": "The two farthest sites differ by 0.033 eV, or 5% of the largest energy near the fault, so the reference is that uncertain. The guest's moment differs by over 1 μB between sites, so their energies are of unlike magnetic states. In PBEsol the largest moments at the main sites are 0, 0 and 0 μB, unlike r²SCAN's, so its energies are of another magnetic state.", "r2SCAN": 0.625, "PBEsol": 0.66, "RPBE": 0.632}, {"member": "Pt on a site of Rh", "r2SCAN": -0.36, "PBEsol": -0.34, "RPBE": -0.317}], "agreement": {"margin": 0.01, "all methods": {"on_each_member's_sign": {"agree": 20, "disagree": 2, "too_close_to_tell": 1}, "on_each_pair's_order": {"agree": 235, "disagree": 14, "too_close_to_tell": 4}}, "PBEsol against r2SCAN": {"on_each_member's_sign": {"agree": 20, "disagree": 2, "too_close_to_tell": 1}, "on_each_pair's_order": {"agree": 238, "disagree": 12, "too_close_to_tell": 3}, "mean_difference": 0.033, "mean_absolute_difference_as_percent_of_the_mean_size": 20.1, "mean_absolute_difference_in_changes_between_members_as_percent_of_their_mean_size": 23.4}, "RPBE against r2SCAN": {"on_each_member's_sign": {"agree": 20, "disagree": 1, "too_close_to_tell": 2}, "on_each_pair's_order": {"agree": 238, "disagree": 11, "too_close_to_tell": 4}, "mean_difference": 0.0196, "mean_absolute_difference_as_percent_of_the_mean_size": 18.1, "mean_absolute_difference_in_changes_between_members_as_percent_of_their_mean_size": 20.5}}}]}